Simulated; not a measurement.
{"title": "Diffusion of Al through HfC, as an interstitial", "series": ["Al in conducting carbides, between the sites", "Guests in HfC, between the sites"], "method": "Plane-wave PAW DFT in our DFT code, in a neutral periodic cell of the ideal crystal, of fixed size, at 0 K, with no zero-point energy or spin–orbit coupling. The learned potential PET-OMat-S 1.0 proposed starting structures, and gives none of the values. r²SCAN relaxed them with quicker settings: a 2×2×2 k-mesh, a smearing of 0.2 eV, coarser grids, larger cores for a host's late metals, and plane waves that fade out around 390 eV. r²SCAN's energies are single points at those structures, on a 5×5×5 mesh (interpolated from a coarser one) with that cutoff at 390 eV and a search for lower electronic and magnetic states, and are extrapolated from a smearing of 0.1 eV to none. PBEsol, RPBE and optB86b-vdW gave single points on the coarse mesh, with spin only where r²SCAN has moments and with those structures stretched to each one's own lattice, and take r²SCAN's correction for the mesh. HSE06 did likewise at r²SCAN's lattice, for r²SCAN's lowest form and highest saddle alone, though a hybrid on so coarse a mesh is unreliable in a conductor.", "search": "The potential found 4 forms and tried 37 paths between them. r²SCAN then made 9 relaxations, screened the saddles that could matter by single points, and made 1 climbing-image elastic band, from bent starts. No saddle's vibrations were calculated. The search lets the guest push out a host atom that stays near, but adds no other defect to the ideal crystal. This is diffusion through the perfect lattice, while in a real film grain boundaries are often much faster.", "definitions": "The migration barrier is the highest saddle of the lowest path found on which the guest can travel without end, over the defect's lowest form. The highest saddle over the guest's own element is the solution energy plus the barrier. The guest comes from face-centred cubic Al. The host's formation energy takes its carbon from diamond. A relaxation volume is by how much the defect would swell a free crystal, and directions are on the conventional cell's three axes.", "known_errors": "Interstitials' barriers in compounds haven't been checked against measurements. In tests, a final mesh 1.6 times as dense moved 9 barriers by 0.01 eV on average (0.4% of their size, and 0.03 eV at most), and 21 vacancies' formation energies by 0.03 eV on average (1.4% of their size, and 0.13 eV at most). Cells of twice the size moved 14 barriers by 0.09 eV on average (3.0% of their size, and 0.39 eV at most), and 12 vacancies' formation energies by 0.07 eV on average (2.3% of their size, and 0.29 eV at most). VASP in our DFT code's place moved 7 barriers by 0.01 eV on average (0.3% of their size, and 0.02 eV at most), and 4 vacancies' formation energies by 0.01 eV on average (0.3% of their size, and 0.02 eV at most). The search can miss a lower path or form. Of 53 routes that a test searched again, twice as hard and with other potentials, 4 ended with a saddle or a resting form over 0.1 eV lower, and 2 with one that much higher, by up to 23% of the barrier. ", "host": {"name": "HfC", "structure": "rock salt", "space_group": "Fm-3m (225)", "r²SCAN lattice constants, Å": [4.641, 4.641, 4.641], "r²SCAN bulk modulus, GPa": 245, "supercell": "128 sites, at least 13.13 Å from their images", "formation energy, eV per atom": {"r²SCAN": -1.14, "PBEsol": -1.0, "RPBE": -0.97, "optB86b-vdW": -1.05}, "r²SCAN mean Bader charges, e": {"Hf": 2.07, "C": -2.07}, "r²SCAN chemical potentials, in eV from the pure elements'": {"Hf-rich (where C vacancies cost nothing)": {"Hf": -0.84, "C": -1.44}, "C-rich": {"Hf": -2.28, "C": 0.0}}}, "values": {"migration barrier, eV": {"r²SCAN": 2.25, "PBEsol": 2.12, "RPBE": 2.08, "optB86b-vdW": 2.11, "HSE06": 2.4}, "solution energy, eV": {"r²SCAN": 6.26, "PBEsol": 6.45, "RPBE": 6.18, "optB86b-vdW": 6.32}, "highest saddle over the guest's own element, eV": {"r²SCAN": 8.5, "PBEsol": 8.57, "RPBE": 8.26, "optB86b-vdW": 8.43}, "directions": "That barrier is for travel in all three dimensions.", "agreement": "r²SCAN, PBEsol, RPBE and optB86b-vdW put the migration barrier from 2.08 to 2.25 eV, a spread of 8% of r²SCAN's value."}, "rates": {"about": "Each is log₁₀ of a rate in s⁻¹, as ν exp(−E/kT) with that functional's energy. ν is 8.7 THz, the frequency in a sine-shaped well of the limiting hop's r²SCAN height, length and mass. That leaves out the entropy and the number of equivalent hops, which can add two or more decades, and an error of 0.1 eV is 0.75 decades at 400 °C.", "one interstitial's passages over the highest saddle": {"100 °C": {"r²SCAN": -17.4, "PBEsol": -15.6, "RPBE": -15.2, "optB86b-vdW": -15.5}, "400 °C": {"r²SCAN": -3.9, "PBEsol": -2.9, "RPBE": -2.6, "optB86b-vdW": -2.8}, "800 °C": {"r²SCAN": 2.4, "PBEsol": 3.0, "RPBE": 3.2, "optB86b-vdW": 3.0}}}, "the lowest form, in r²SCAN": {"form": "The guest lies off the sites, 1.99 Å from the nearest.", "guest's nearest atoms' distances, Å": {"C": [1.97, 1.97, 1.97, 1.99], "Hf": [2.36, 2.37, 2.37, 2.37]}, "guest's Bader charge, e": 2.27, "guest's Bader volume, Å³": 3.4, "guest's moment, μB": 0.0, "relaxation volume, Å³": 18.1, "atoms around the guest (x y z from it, Å)": "C 1.13 1.13 -1.15; C 1.13 -1.15 1.13; C -1.15 1.13 1.13; C -1.15 -1.15 -1.15; Hf 1.36 1.36 1.36; Hf -1.38 1.34 -1.38; Hf 1.34 -1.38 -1.38; Hf -1.38 -1.38 1.34"}, "the highest saddle, in r²SCAN": {"on a hop in which": "the guest moves 2.3 Å", "guest's nearest atoms' distances, Å": {"C": [1.83, 1.83], "Hf": [2.23, 2.23]}, "guest's Bader charge, e": 2.02, "guest's Bader volume, Å³": 4.7, "guest's moment, μB": 0.0, "relaxation volume, Å³": 20.1, "atoms around the guest (x y z from it, Å)": "C -1.29 0.00 1.30; C 1.30 0.00 -1.29; Hf -1.57 0.00 -1.58; Hf 1.58 0.00 1.58; C -1.18 2.24 -1.18; C -1.18 -2.24 -1.18; C 1.19 -2.24 1.19; C 1.19 2.25 1.19; Hf -1.17 -2.30 1.18; Hf -1.17 2.30 1.18; Hf 1.18 -2.30 -1.18; Hf 1.19 2.30 -1.17"}, "path": {"about": "Energies here are r²SCAN's with the quicker settings, over form A, which is the lowest with the final ones. These hops can be repeated without end, and each round advances the guest by 1.64 Å along [0 1 1] on average.", "forms": {"A": {"energy, eV": 0.0, "form": "The guest lies off the sites, 1.99 Å from the nearest."}}, "hops": [{"from": "A", "to": "A", "in which": "the guest moves 2.3 Å", "top, eV": 2.23}]}, "run_times": ["r²SCAN relaxation of the perfect supercell, in our DFT code (128 atoms): 133 s on 16 vCPUs (AMD EPYC).", "r²SCAN single points at the full cutoff, on the fine mesh with a search for lower electronic states, and on the coarse mesh, in our DFT code, 3 runs (128 to 129 atoms): 541 to 695 s each on 32 vCPUs (AMD EPYC).", "single points in PBEsol, RPBE, optB86b-vdW, in our DFT code, 2 runs (128 to 129 atoms): 339 to 681 s each on 8 vCPUs (AMD EPYC).", "relaxations of a reference crystal or molecule in each functional, in our DFT code, 8 runs (1 to 8 atoms): 4 to 22 s each on 8 vCPUs (AMD EPYC, Intel Xeon).", "a search for forms and paths with the learned potential PET-OMat-S 1.0, which only proposes structures (129 atoms): 534 s on 8 vCPUs (AMD EPYC).", "a stretch of the search for the lowest path, which is many r²SCAN relaxations and elastic bands, in our DFT code (129 atoms): 1,769 s on 16 vCPUs (AMD EPYC).", "single points in HSE06, in our DFT code (129 atoms): 54 s on one H200."]}